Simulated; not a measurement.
{"material": "amorphous Ge₃₂Si₁₆Sb₇Te₂₃.₄Se₂₁.₆", "family": "chalcogenide glasses", "design": {"Ge": 32, "As": 0, "Sb": 7, "Si": 16, "Ga": 0, "chalcogens": {"Te": 52, "Se": 48}}, "nominal_atomic_percent": {"Ge": 32, "Si": 16, "Sb": 7, "Te": 23.4, "Se": 21.6}, "method": "One small cell of this glass, which a learned potential quenched from the melt. r²SCAN-D3 in the DFT code relaxed the atoms without spin, in a cell whose volume the potential had set, and HSE06 was run on the result. A gap lies between a cell's highest filled and lowest empty levels at Γ. The gap without tail states leaves about four orbitals per hundred atoms out of each band. The formation energy is from the elements' crystals, with no correction. The quench is many orders of magnitude faster than any real melt's, and the glass has no hydrogen or pores, so a deposited film may be denser or lighter. This composition may crystallise or unmix when it is really melted. In tests r²SCAN-D3 lowered the potential's resting cells by 20 to 75 meV/atom, so the potential's structures are approximate.", "check_against_measurements": "None of these values has been checked against measurements.", "atoms_in_the_cell": {"Ge": 26, "Sb": 6, "Se": 17, "Si": 13, "Te": 19}, "shows_crystalline_order": false, "formation_energy_ev_per_atom": -0.02, "r2scan_gap_ev": 0.494, "r2scan_gap_without_tail_states_ev": 1.154, "hse06_gap_ev": 0.754, "hse06_gap_without_tail_states_ev": 1.504, "relaxation": {"converged": true, "steps": 10, "energy_change_ev": -2.129, "largest_force_left_ev_per_angstrom": 0.031}, "structure_from_the_learned_potential": {"cubic_cell_side_angstrom": 13.468, "positions_angstrom": {"Ge": [[1.537, 4.374, 1.734], [0.793, 4.072, 4.098], [3.911, 12.451, 4.911], [3.802, 9.757, 10.725], [8.963, 8.465, 7.631], [3.093, 7.729, 9.473], [3.896, 5.088, 1.36], [5.197, 6.342, 9.548], [5.067, 2.702, 1.611], [5.969, 10.274, 9.736], [1.913, 0.467, 5.072], [6.464, 1.165, 3.319], [5.393, 8.902, 4.732], [13.011, 5.172, 11.502], [1.242, 2.279, 0.499], [3.52, 6.718, 12.921], [4.768, 8.922, 12.917], [12.246, 2.602, 3.532], [11.731, 1.352, 11.338], [6.847, 10.377, 3.245], [1.777, 7.289, 7.245], [3.661, 3.518, 7.335], [1.591, 6.799, 11.269], [0.163, 2.666, 8.386], [6.285, 4.711, 4.884], [1.562, 0.63, 7.563]], "Sb": [[0.505, 12.623, 3.125], [10.366, 8.715, 5.282], [12.561, 0.961, 1.43], [8.416, 8.946, 1.551], [6.687, 12.763, 10.261], [5.157, 12.355, 2.518]], "Se": [[3.294, 1.154, 0.851], [11.23, 4.733, 6.484], [1.302, 12.178, 12.733], [6.681, 2.167, 13.311], [8.085, 2.966, 5.594], [5.488, 5.062, 7.417], [9.594, 9.924, 9.448], [1.696, 4.714, 7.991], [12.934, 7.574, 8.104], [8.316, 11.499, 4.804], [6.463, 11.97, 12.8], [7.436, 2.904, 9.922], [8.116, 6.467, 4.979], [12.626, 9.846, 1.7], [11.52, 1.266, 5.45], [10.828, 2.042, 9.049], [10.134, 11.472, 12.843]], "Si": [[7.44, 6.902, 10.516], [10.432, 10.642, 1.496], [7.829, 9.219, 10.767], [8.081, 10.369, 12.823], [11.799, 12.64, 4.544], [9.856, 12.205, 3.24], [2.477, 11.788, 10.759], [9.456, 4.641, 4.992], [0.704, 10.052, 13.394], [3.849, 1.171, 8.145], [6.537, 3.831, 11.828], [12.047, 6.865, 6.132], [9.594, 3.605, 10.174]], "Te": [[8.838, 0.728, 2.104], [10.459, 4.368, 2.722], [5.547, 13.312, 6.839], [4.029, 0.45, 10.615], [7.534, 5.928, 12.845], [13.261, 5.905, 0.607], [9.513, 6.045, 9.243], [0.918, 11.848, 8.77], [3.224, 2.824, 4.715], [12.016, 10.833, 6.297], [0.762, 2.676, 11.222], [13.41, 8.891, 11.321], [4.415, 6.55, 3.553], [2.665, 9.059, 1.179], [3.084, 10.018, 5.311], [6.304, 8.879, 7.447], [4.171, 4.372, 11.118], [0.479, 6.773, 4.455], [10.483, 3.488, 12.511]]}}, "structure_relaxed_by_dft": {"cubic_cell_side_angstrom": 13.468, "positions_angstrom": {"Ge": [[1.53, 4.481, 1.463], [0.836, 4.053, 3.806], [4.034, 12.402, 4.987], [3.833, 9.757, 10.864], [8.96, 8.392, 7.653], [3.048, 7.837, 9.516], [3.914, 5.131, 1.259], [5.124, 6.4, 9.523], [4.995, 2.764, 1.472], [5.887, 10.341, 9.647], [1.973, 0.353, 5.124], [6.396, 1.391, 3.402], [5.603, 8.569, 4.576], [13.141, 5.293, 11.297], [1.246, 2.289, 0.495], [3.556, 6.948, 13.019], [4.76, 9.174, 13.173], [12.312, 2.548, 3.587], [11.487, 1.412, 11.489], [6.737, 10.441, 3.18], [2.241, 7.432, 7.104], [3.596, 3.496, 7.444], [1.745, 6.741, 11.313], [0.103, 2.668, 8.431], [6.637, 4.04, 5.268], [1.492, 0.65, 7.548]], "Sb": [[0.598, 12.549, 3.085], [10.426, 8.566, 5.299], [12.625, 0.944, 1.462], [8.29, 9.097, 1.425], [6.556, 12.872, 10.143], [5.146, 12.492, 2.571]], "Se": [[3.236, 1.126, 0.918], [11.487, 4.832, 6.841], [1.238, 12.132, 12.737], [6.522, 2.16, 13.148], [8.541, 2.764, 6.27], [5.196, 5.286, 7.245], [9.628, 9.875, 9.434], [1.604, 4.626, 7.964], [13.401, 7.823, 7.898], [8.404, 11.352, 4.721], [6.467, 12.136, 12.719], [7.155, 3.216, 9.698], [8.116, 6.092, 5.058], [12.528, 9.963, 1.703], [11.782, 1.204, 5.519], [10.573, 1.925, 9.164], [10.197, 11.528, 12.695]], "Si": [[7.388, 6.96, 10.553], [10.325, 10.776, 1.389], [7.776, 9.318, 10.689], [8.107, 10.525, 12.717], [11.795, 12.605, 4.418], [9.791, 12.315, 3.155], [2.423, 11.729, 10.748], [9.69, 4.489, 5.421], [0.628, 9.97, 13.388], [3.764, 1.113, 8.12], [6.343, 3.86, 11.739], [12.313, 6.875, 6.124], [9.368, 3.561, 10.13]], "Te": [[8.77, 0.839, 2.057], [10.521, 4.343, 3.081], [5.667, 0.039, 6.881], [3.948, 0.503, 10.669], [7.315, 5.923, 12.836], [12.986, 5.734, 0.47], [9.59, 6.207, 9.482], [0.954, 11.82, 8.688], [3.1, 2.811, 4.754], [12.145, 10.681, 6.066], [0.596, 2.658, 11.313], [0.006, 8.824, 11.276], [4.446, 6.23, 3.579], [2.506, 8.904, 1.285], [3.359, 9.886, 5.444], [6.338, 8.951, 7.376], [4.023, 4.415, 10.941], [0.572, 6.591, 4.288], [10.121, 3.514, 12.484]]}}, "run_times": ["a learned potential's quench at 0.5 K/ps in LAMMPS, 4 melts to a run, 4 runs (400 to 401 atoms): 4,543 to 8,467 s each on 4 vCPUs (AMD EPYC, Intel Xeon).", "a learned potential's quench of 6 small cells in LAMMPS (81 atoms): 221 s on 4 vCPUs (AMD EPYC).", "r²SCAN-D3 relaxation, 6 runs (79 to 82 atoms): 106 to 264 s each on 16 vCPUs (AMD EPYC).", "r²SCAN-D3 single point, 6 runs (79 to 82 atoms): 8 to 25 s each on 16 vCPUs (AMD EPYC, Intel Xeon).", "HSE06 single point, 6 runs (79 to 82 atoms): 44 to 59 s each on 16 vCPUs (AMD EPYC, Intel Xeon)."]}